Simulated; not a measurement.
{"material": "P4₂/nmc Nb₄O₅(101) on P-6m2 InSe(0001)", "family": "metals on semiconductors and insulators", "design": {"substrate": "InSe P-6m2", "film": "Nb4O5", "fit": 1}, "method": "One abrupt interface between two stoichiometric slabs in vacuum, at 0 K, with the film strained to the substrate. Indices are on the axes of each space group's standard setting. Each crystal was relaxed beforehand in r²SCAN+rVV10 in VASP. The learned potential PET-MAD ranked its faces and endings, and with D3 chose the arrangement, and but for magnetic metals and some other magnets set the film's thinning and inner displacements and each slab's far face, which DFT holds as they are. r²SCAN+rVV10 in our DFT code (PAW, 480 eV, dipole correction) relaxed up to 6 Å on each side of the interface, and the same atoms of each slab alone, for up to three pairs of endings. The values are those of the pair with the highest work of separation less the cost of its two cuts, which is the potential's less what the bare slabs gain in DFT. Band edges are those of the unstrained bulk crystals in HSE06, plus any spin–orbit shift from r²SCAN in VASP, lined up by the atoms' potentials in each slab's middle, and followed to the interface along any field there.", "check_against_measurements": {"summary": "The barriers were compared with published measurements on 249 pairs, whatever face was measured and with a pair's two barriers related by its measured gap, and were 0.45 eV off for electrons and 0.53 for holes (root mean square), with the largest misses on wide gaps. Their differences between two substrates under one metal beat predicting none, though for electrons only narrowly without the gaps of over 5 eV, but those between two metals on one substrate didn't: they were 0.44 eV off against 0.38, though 70% of those measured at 0.2 eV or more had the right sign. The works were compared with those of 62 pairs, mostly from liquid drops on ceramics or glass and then raised by 28% (the median by which the solid metals' calculated surface energies exceed their liquids' measured surface tensions), and were 0.76 J/m² too high on average, most of all on nitrides, SiC and diamond, and their differences were worse than predicting none (1.04 against 0.54 J/m²). The dipole is unchecked. Where two metals' barriers were calculated to differ by 0.65 eV or more, the measured difference was typically a third of that, so a ranking of metals is the calculation's, and may not hold in real contacts. The 25 electron barriers that were calculated at 0.6 eV or less, with 1.5 eV or more for holes, were 0.5 eV too low on average. About a fifth of the library was added after this comparison: most of its magnets, ordered alloys and semimetals, every crystal of over 24 atoms, and those with Pr, Nd or a noble gas. Eleven electron barriers with those metals, seven of them Cr's, were then 0.77 eV off, or 0.43 without Cr on BN, which was 2.2 eV too low. Three more were stopped unfinished.", "properties": {"electron barrier": {"bar": "missed, with an error in a change of substrate of 0.63 eV, against a bar of 0.40 and 1.31 for predicting no change", "least_change_taken_as_resolved": "0.65 eV"}, "hole barrier": {"bar": "missed, with an error in a change of substrate of 0.80 eV, against a bar of 0.40 and 1.71 for predicting no change", "least_change_taken_as_resolved": "0.8 eV"}}, "failed": {"a barrier's change between two metals on one substrate": "an error of 0.44 eV, against a bar of 0.40 and 0.38 for predicting no change", "work of separation": "an error in a change of 1.04 J/m², against a bar of 0.45 and 0.54 for predicting no change"}}, "known_limit": "Against measurements of liquid metals on crystals with a gap, this method's works of separation did worse than predicting no change. They are those of ideal, clean faces, and can be many times the measured ones, above all on diamond, SiC and nitrides.", "warnings": ["Nothing tests how far the two crystals would react in time, or whether this interface could be grown. Other faces, endings or oxygen contents can give very different values."], "substrate": {"formula": "InSe", "space_group": "P-6m2", "lattice_lengths_A": [4.026, 4.026, 16.891], "face": "(0001)", "cells_in_the_ending": 1, "outer_planes_before_relaxing": "Se, In at 1.3 Å", "on_the_relaxed_bare_face": "each element's outermost atom lies at a depth of 0.0 Å for Se and 1.3 Å for In", "hse06_gap_eV": 1.1, "r2scan_rvv10_gap_without_spin_orbit_coupling_eV": 0.79, "spin_orbit_coupling_included": true, "bare_ionisation_energy_eV": 5.66, "bare_electron_affinity_eV": 4.56}, "film": {"formula": "Nb4O5", "space_group": "P4_2/nmc", "lattice_lengths_A": [6.645, 6.645, 4.8], "face": "(101)", "cells_in_the_ending": 1, "outer_planes_before_relaxing": "Nb, O₄ at 0.8 Å, Nb₂ at 1.1 Å, Nb at 1.6 Å (the cut goes through a plane of Nb₂, and leaves it partly filled, with Nb)", "on_the_relaxed_bare_face": "each element's outermost atom lies at a depth of 0.0 Å for Nb and 0.3 Å for O", "note": "The lattice lengths are the unstrained crystal's, and the bare levels the strained film's.", "bare_work_function_eV": 3.26}, "fit": "1 cell of Nb₄O₅(101) on 4 of InSe(0001), with [010] along [1-100], in 56.1 Å² and 118 atoms; the film is strained by +4.9% and −1.8% in the plane and −1.1% along its normal", "values": {"electron_barrier_eV": 0.32, "hole_barrier_eV": 0.78, "work_of_separation_J_per_m2": 0.99, "shortest_distance_across_A": 2.56, "interface_dipole_eV": -1.62}, "standard_errors": {}, "definitions": {"electron_barrier_eV": "The substrate's conduction edge less the Fermi level.", "hole_barrier_eV": "The Fermi level less the substrate's valence edge.", "work_of_separation_J_per_m2": "The energy to part the interface into two relaxed slabs, with the film still strained.", "shortest_distance_across_A": "The shortest distance between an atom of the substrate and one of the film.", "interface_dipole_eV": "How far joining raises the film's levels against the substrate's, from where a common vacuum level puts them."}, "search": ["the learned potential PET-MAD, with D3's dispersion, relaxed 32 placings of 2 pairs of endings, and has a work of separation of 1.11 J/m² for this one", "InSe ends, before relaxing and in one cell of its face, in Se, In at 1.3 Å", "Nb₄O₅ ends, before relaxing and in one cell of its face, in Nb, O₄ at 0.8 Å, Nb₂ at 1.1 Å, Nb at 1.6 Å (the cut goes through a plane of Nb₂, and leaves it partly filled, with Nb)"], "other_endings": ["in the same DFT with Nb₄O₅ ending in O, Nb at 0.4 Å, Nb₂ at 0.8 Å, O₄ at 1.1 Å (the cut goes through a plane of O₂, and leaves it partly filled, with O), which ranks 0.10 J/m² behind: electron barrier 0.57 eV, hole barrier 0.53 eV, dipole −1.08 eV and work of separation 0.77 J/m², with a bare work function of 4.05 eV for Nb₄O₅ and Nb–Se nearest across (its joined cell's furthest atom, of In, moved 0.90 Å; less sure, for a rearranged bare slab)"], "bonding": "shortest distance across 2.56 Å (Nb–Se, the film's atom first); contacts within 1.17 times their covalent radii and 0.7 Å of both atoms' shortest: Nb–Se 8.9 per nm² at 2.56–2.93 Å, Nb–In 1.8 per nm² at 3.40 Å", "structure": {"cell_A": [[0.0, 6.973, 0.0], [-8.052, 0.0, 0.0], [0.0, 0.0, 57.6]], "symbols": "Se In In Se Se In In Se Se In In Se Se In In Se Se In In Se Se In In Se Se In In Se Se In In Se Se In In Se Se In In Se Se In In Se Se In In Se Se In In Se Se In In Se Se In In Se Se In In Se Nb O O O O Nb Nb Nb O O Nb Nb Nb O O O O Nb Nb O O O O Nb Nb Nb O O Nb Nb Nb O O O O Nb Nb O O O O Nb Nb Nb O O Nb Nb Nb O O O O Nb", "substrate_atoms": 64, "positions_from_the_learned_potential_A": [[-4.02, 0.01, 7.1], [-4.02, 2.33, 8.37], [-4.03, 2.32, 11.16], [-4.03, 0.0, 12.43], [-2.01, 1.16, 15.55], [-4.03, 0.0, 16.82], [-4.03, 0.0, 19.6], [-2.01, 1.16, 20.87], [-4.03, 0.0, 23.99], [-4.03, 2.32, 25.26], [-4.03, 2.32, 28.05], [-4.03, 0.0, 29.32], [-2.01, 1.16, 32.44], [-4.0, 0.02, 33.66], [-4.19, 6.75, 36.47], [-2.51, 0.67, 38.41], [-6.03, 3.49, 7.1], [-6.03, 5.82, 8.37], [-6.04, 5.81, 11.16], [-6.04, 3.49, 12.43], [-4.03, 4.65, 15.55], [-6.04, 3.49, 16.82], [-6.04, 3.49, 19.6], [-4.03, 4.65, 20.87], [-6.04, 3.49, 23.99], [-6.04, 5.81, 25.26], [-6.04, 5.81, 28.05], [-6.04, 3.49, 29.32], [-4.03, 4.65, 32.44], [-6.06, 3.5, 33.6], [-6.02, 3.11, 36.35], [-3.76, 4.25, 37.29], [-8.05, 0.01, 7.1], [-8.05, 2.33, 8.37], [0.0, 2.32, 11.16], [0.0, 0.0, 12.43], [-6.04, 1.16, 15.55], [0.0, 0.0, 16.82], [0.0, 0.0, 19.6], [-6.04, 1.16, 20.87], [0.0, 0.0, 23.99], [0.0, 2.32, 25.26], [0.0, 2.32, 28.05], [0.0, 0.0, 29.32], [-6.04, 1.16, 32.44], [-0.02, 6.95, 33.75], [-0.2, 0.04, 36.67], [-6.09, 0.96, 37.88], [-2.01, 3.49, 7.1], [-2.01, 5.82, 8.37], [-2.01, 5.81, 11.16], [-2.01, 3.49, 12.43], [0.0, 4.65, 15.55], [-2.01, 3.49, 16.82], [-2.01, 3.49, 19.6], [0.0, 4.65, 20.87], [-2.01, 3.49, 23.99], [-2.01, 5.81, 25.26], [-2.01, 5.81, 28.05], [-2.01, 3.49, 29.32], [0.0, 4.65, 32.44], [-2.02, 3.52, 33.81], [-1.38, 2.82, 36.51], [-7.6, 4.54, 38.04], [-4.91, 0.77, 50.5], [-5.89, 2.38, 50.14], [-1.75, 2.68, 50.01], [-1.75, 5.83, 50.01], [-5.89, 6.12, 50.14], [-7.89, 5.66, 49.54], [-7.9, 2.85, 49.53], [-2.52, 0.77, 49.23], [-4.39, 4.25, 48.66], [-0.19, 0.76, 49.15], [-2.25, 4.25, 48.7], [-4.92, 6.19, 48.21], [-4.92, 2.31, 48.21], [-6.88, 2.72, 47.75], [-2.86, 2.24, 47.84], [-2.86, 6.26, 47.84], [-6.88, 5.78, 47.76], [-0.08, 4.25, 46.99], [-7.45, 0.76, 46.96], [-0.64, 2.27, 46.19], [-4.67, 2.73, 46.16], [-4.67, 5.77, 46.16], [-0.63, 6.23, 46.19], [-2.6, 5.66, 45.85], [-2.6, 2.84, 45.85], [-5.28, 0.76, 45.39], [-7.23, 4.25, 45.02], [-3.12, 0.76, 45.13], [-5.07, 4.25, 44.77], [-7.76, 6.32, 44.3], [-7.76, 2.18, 44.3], [-1.67, 2.74, 43.96], [-5.68, 2.28, 43.99], [-5.68, 6.22, 44.0], [-1.67, 5.76, 43.96], [-2.9, 4.25, 43.19], [-2.22, 0.77, 43.12], [-3.44, 2.29, 42.36], [-7.48, 2.81, 42.32], [-7.48, 5.69, 42.33], [-3.45, 6.21, 42.38], [-5.42, 5.75, 41.97], [-5.41, 2.75, 41.96], [-8.04, 0.78, 41.49], [-2.0, 4.23, 41.18], [-5.93, 0.77, 41.53], [-7.78, 4.25, 40.86], [-2.38, 6.29, 40.59], [-2.4, 2.19, 40.53], [-4.43, 2.71, 40.11], [-0.48, 2.32, 40.16], [-0.47, 6.19, 40.21], [-4.46, 5.82, 40.12], [-5.37, 4.27, 39.53]], "relaxed_positions_A": [[-4.02, 0.01, 7.1], [-4.02, 2.33, 8.37], [-4.03, 2.32, 11.16], [-4.03, 0.0, 12.43], [-2.01, 1.16, 15.55], [-4.03, 0.0, 16.82], [-4.03, 0.0, 19.6], [-2.01, 1.16, 20.87], [-4.03, 0.0, 23.99], [-4.03, 2.32, 25.26], [-4.03, 2.32, 28.05], [-4.03, 0.0, 29.32], [-2.01, 1.16, 32.44], [-4.0, 0.02, 33.67], [-4.15, 6.83, 36.5], [-2.45, 0.61, 38.45], [-6.03, 3.49, 7.1], [-6.03, 5.82, 8.37], [-6.04, 5.81, 11.16], [-6.04, 3.49, 12.43], [-4.03, 4.65, 15.55], [-6.04, 3.49, 16.82], [-6.04, 3.49, 19.6], [-4.03, 4.65, 20.87], [-6.04, 3.49, 23.99], [-6.04, 5.81, 25.26], [-6.04, 5.81, 28.05], [-6.04, 3.49, 29.32], [-4.03, 4.65, 32.44], [-6.06, 3.49, 33.61], [-5.96, 3.2, 36.36], [-3.72, 4.3, 37.32], [-8.05, 0.01, 7.1], [-8.05, 2.33, 8.37], [0.0, 2.32, 11.16], [0.0, 0.0, 12.43], [-6.04, 1.16, 15.55], [0.0, 0.0, 16.82], [0.0, 0.0, 19.6], [-6.04, 1.16, 20.87], [0.0, 0.0, 23.99], [0.0, 2.32, 25.26], [0.0, 2.32, 28.05], [0.0, 0.0, 29.32], [-6.04, 1.16, 32.44], [-0.02, 6.94, 33.78], [-0.24, 0.26, 36.66], [-6.08, 1.03, 37.88], [-2.01, 3.49, 7.1], [-2.01, 5.82, 8.37], [-2.01, 5.81, 11.16], [-2.01, 3.49, 12.43], [0.0, 4.65, 15.55], [-2.01, 3.49, 16.82], [-2.01, 3.49, 19.6], [0.0, 4.65, 20.87], [-2.01, 3.49, 23.99], [-2.01, 5.81, 25.26], [-2.01, 5.81, 28.05], [-2.01, 3.49, 29.32], [0.0, 4.65, 32.44], [-2.02, 3.55, 33.77], [-1.37, 2.96, 36.45], [-7.62, 4.59, 37.99], [-4.9, 0.73, 50.51], [-5.88, 2.35, 50.15], [-1.74, 2.65, 50.03], [-1.74, 5.79, 50.03], [-5.88, 6.09, 50.15], [-7.88, 5.62, 49.55], [-7.89, 2.81, 49.55], [-2.5, 0.73, 49.24], [-4.38, 4.22, 48.67], [-0.18, 0.72, 49.16], [-2.24, 4.22, 48.71], [-4.91, 6.16, 48.22], [-4.91, 2.27, 48.23], [-6.87, 2.68, 47.77], [-2.85, 2.21, 47.85], [-2.85, 6.23, 47.85], [-6.87, 5.75, 47.77], [-0.07, 4.22, 47.01], [-7.44, 0.73, 46.97], [-0.63, 2.24, 46.2], [-4.66, 2.7, 46.18], [-4.66, 5.74, 46.17], [-0.62, 6.19, 46.2], [-2.59, 5.62, 45.86], [-2.59, 2.81, 45.86], [-5.27, 0.73, 45.4], [-7.22, 4.22, 45.03], [-3.11, 0.73, 45.14], [-5.04, 4.22, 44.77], [-7.74, 6.29, 44.31], [-7.74, 2.15, 44.31], [-1.65, 2.7, 43.97], [-5.65, 2.25, 44.01], [-5.65, 6.19, 44.01], [-1.65, 5.73, 43.97], [-2.87, 4.21, 43.2], [-2.17, 0.74, 43.16], [-3.4, 2.22, 42.37], [-7.45, 2.77, 42.34], [-7.44, 5.66, 42.35], [-3.42, 6.21, 42.4], [-5.38, 5.71, 42.01], [-5.37, 2.71, 42.0], [-8.02, 0.74, 41.49], [-2.01, 4.19, 41.13], [-5.93, 0.73, 41.61], [-7.71, 4.21, 40.89], [-2.38, 6.2, 40.6], [-2.37, 2.19, 40.54], [-4.39, 2.69, 40.13], [-0.44, 2.3, 40.16], [-0.44, 6.14, 40.23], [-4.42, 5.75, 40.14], [-5.38, 4.22, 39.54]], "largest_force_eV_per_A": 0.076}, "run_times": ["structure search with the learned potential PET-MAD and D3 (118 atoms): 350 s on 16 vCPUs (AMD EPYC).", "r²SCAN+rVV10 potentials and edges of a bulk crystal in our DFT code (8 atoms): 7 s on 16 vCPUs (AMD EPYC).", "HSE06 band edges of a bulk crystal in our DFT code (8 atoms): 10 s on 16 vCPUs (AMD EPYC).", "r²SCAN+rVV10 relaxation of a slab in our DFT code, 5 runs (54 to 118 atoms): 48 to 427 s each on 16 vCPUs (AMD EPYC, Intel Xeon).", "r²SCAN+rVV10 single point of a slab in our DFT code, 5 runs (54 to 118 atoms): 29 to 421 s each on 16 vCPUs (AMD EPYC)."]}